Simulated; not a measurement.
{"formula": "ScZr2Rh5", "space_group": "Pbam", "property": "Bader charges", "method": {"name": "r²SCAN, with Bader's analysis of the density", "program": "our DFT code", "known_error": "In our tests on over 100 crystals, our DFT code's and VASP's mean charges of an element differed by 0.01 e in the median, and by about 0.3 e at most, in perchlorates, where our DFT code's match a calculation with all the electrons."}, "notes": ["Sites are numbered by element in the order of the structure's list, and are given only where an element's atoms differ by 0.05 e or more.", "A Bader charge is not an oxidation state: in a salt it's usually smaller, and in an alloy it also counts how the atoms share the space.", "Our own script averages the atoms' charges, and gives any maximum of the density on a bond between two like atoms of a non-metal or metalloid to those atoms.", "Electrons between the atoms, as in an electride, count as an atom's unless the density has a maximum there."], "values": {"mean_charges_e": {"Sc": 1.56, "Zr": 1.68, "Rh": -0.99}, "charges_of_unlike_sites_e": {"Rh1": -1.0, "Rh2": -0.86, "Rh3": -1.1}, "mean_basin_volumes_Å3": {"Sc": 9.6, "Zr": 12.5, "Rh": 18.8}}, "structure": {"cell": {"a": 5.57, "b": 10.932, "c": 4.228}, "sites": [["Sc", "2a", 0, 0, 0], ["Zr", "4h", 0.1605, 0.3553, 0.5], ["Rh", "2c", 0, 0.5, 0], ["Rh", "4g", 0.0899, 0.7527, 0], ["Rh", "4h", 0.1836, 0.109, 0.5]], "relaxed_in": "r²SCAN", "starting_structure": "a guess, made by putting other elements into another crystal's structure, and relaxing or resizing it with learned potentials"}, "ground_state": {"method": "r²SCAN", "program": "our DFT code", "energy_above_hull_meV_per_atom": 12, "magnetic_order": "none"}, "run_times": {"this_property": ["Our DFT code, r²SCAN single point with Bader charges (16 atoms, 378 k-points): 19 s on 16 vCPUs (AMD EPYC)."]}}